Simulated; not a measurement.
{"formula": "Mg4Pt15Al", "space_group": "P4/mmm", "property": "plasma frequency and Fermi velocity", "method": {"name": "r²SCAN", "program": "The DFT code and BoltzTraP2 26.3.1", "known_error": "In our tests on 28 metals, its plasma frequencies missed the measured ones by 13% in the median and were mostly too high, most of all in the magnets Fe and FeSn, at 1.7 and 2.6 times the measured."}, "notes": ["BoltzTraP2 interpolated the bands from 8330 irreducible k-points. The sums over the Fermi surface are at 300 K, without spin–orbit coupling. The plasma frequency is Drude's, unscreened. All electrons are taken to have one mean free path λ, which isn't calculated. Correlations that make electrons heavier are left out."], "structure": {"cell": {"a": 3.921, "c": 19.593}, "sites": [["Mg", "2g", 0, 0, 0.1988], ["Mg", "2g", 0, 0, 0.3994], ["Pt", "1c", 0.5, 0.5, 0], ["Pt", "2e", 0, 0.5, 0.5], ["Pt", "2h", 0.5, 0.5, 0.1984], ["Pt", "2h", 0.5, 0.5, 0.3996], ["Pt", "4i", 0, 0.5, 0.0973], ["Pt", "4i", 0, 0.5, 0.2992], ["Al", "1a", 0, 0, 0]], "relaxed_in": "r²SCAN", "starting_structure": "a guess, made by putting other elements into another crystal's structure, and relaxing or resizing it with learned potentials"}, "values": {"plasma_frequency_eV": 5.32, "rms_fermi_velocity_1e5_m_per_s": 4.28, "resistivity_times_mean_free_path_1e-16_ohm_m2": 8.4, "lowest_plasma_frequency_eV": 4.6, "highest_plasma_frequency_eV": 5.65, "resistivity_times_mean_free_path_along_best_axis_1e-16_ohm_m2": 7.37, "resistivity_times_mean_free_path_along_worst_axis_1e-16_ohm_m2": 11.7}, "ground_state": {"method": "r²SCAN", "program": "dft", "energy_above_hull_meV_per_atom": 4, "magnetic_order": "none"}, "notes_on_the_results": {"notes": ["The plasma frequency is 5.65 eV in the ab plane and 4.60 along c, with a root mean square of 5.32. On their own k-mesh, these sums have 0.89 states per eV and atom at the Fermi level.", "The resistivity times λ is 7.37 × 10⁻¹⁶ Ω m² in the ab plane and 11.7 along c, with a harmonic mean of 8.40."]}, "run_times": {"this_property": ["r²SCAN single point with band energies, 34 runs (20 atoms, 144 k-points): from 25 s (bands at 84 k-points) to 92 s (bands at 320 k-points) on 16 vCPUs, summing to 31 min.", "BoltzTraP2, band interpolation and Boltzmann transport, 6 runs (20 atoms, 15 bands): from 5 s (44 irreducible k-points) to 79 s (3,125 irreducible k-points) on 4 vCPUs (Intel Xeon), summing to 2.0 min.", "BoltzTraP2, band interpolation and Boltzmann transport (20 atoms, 15 bands, 8,330 irreducible k-points): 6.6 min on 32 vCPUs (AMD EPYC).", "Together these used 12 vCPU-hours."]}}